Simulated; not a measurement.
{"material": "P2₁/m TaSe₃(10-2) on I-42d ZnSnP₂(110)", "family": "metals on semiconductors and insulators", "design": {"substrate": "ZnSnP2", "film": "TaSe3", "fit": 1}, "method": "One abrupt interface between two stoichiometric slabs in vacuum, at 0 K, with the film strained to the substrate. Each crystal was relaxed beforehand in r²SCAN+rVV10 in VASP. The learned potential PET-MAD ranked its faces and endings, and with D3 chose the arrangement, and but for a ferromagnet set the film's thinning and inner displacements and each slab's far face, which DFT holds as they are. r²SCAN+rVV10 in our DFT code (PAW, 480 eV, dipole correction) relaxed up to 6 Å on each side of the interface, and the same atoms of each slab alone, for up to three pairs of endings. The values are those of the pair with the highest work of separation less what its two cuts cost in the potential. Band edges are those of the unstrained bulk crystals in HSE06, plus any spin–orbit shift from r²SCAN in VASP, lined up by the atoms' potentials in each slab's middle, and followed to the interface along any field there.", "check_against_measurements": {"summary": "The barriers were compared with published measurements on 249 pairs, whatever face was measured and with a pair's two barriers related by its measured gap, and were 0.45 eV off for electrons and 0.53 for holes (root mean square), with the largest misses on wide gaps. Their differences between two substrates under one metal beat predicting none, though for electrons only narrowly without the gaps of over 5 eV, but those between two metals on one substrate didn't: they were 0.44 eV off against 0.38, though 70% of those measured at 0.2 eV or more had the right sign. The works were compared with those of 62 pairs, mostly from liquid drops on ceramics or glass and then raised by 28% (the median by which the solid metals' calculated surface energies exceed their liquids' measured surface tensions), and were 0.76 J/m² too high on average, most of all on nitrides, SiC and diamond, and their differences were worse than predicting none (1.04 against 0.54 J/m²). The dipole is unchecked. Where two metals' barriers were calculated to differ by 0.65 eV or more, the measured difference was typically a third of that, so a ranking of metals is the calculation's, and may not hold in real contacts. The 25 electron barriers that were calculated at 0.6 eV or less, with 1.5 eV or more for holes, were 0.5 eV too low on average. About a fifth of the library was added after this comparison: most of its magnets, ordered alloys and semimetals, every crystal of over 24 atoms, and those with Pr, Nd or a noble gas. Eleven electron barriers with those metals, seven of them Cr's, were then 0.77 eV off, or 0.43 without Cr on BN, which was 2.2 eV too low. Three more were stopped unfinished.", "properties": {"electron barrier": {"bar": "missed, with an error in a change of substrate of 0.63 eV, against a bar of 0.40 and 1.31 for predicting no change", "least_change_taken_as_resolved": "0.65 eV"}, "hole barrier": {"bar": "missed, with an error in a change of substrate of 0.80 eV, against a bar of 0.40 and 1.71 for predicting no change", "least_change_taken_as_resolved": "0.8 eV"}}, "failed": {"a barrier's change between two metals on one substrate": "an error of 0.44 eV, against a bar of 0.40 and 0.38 for predicting no change", "work of separation": "an error in a change of 1.04 J/m², against a bar of 0.45 and 0.54 for predicting no change"}}, "known_limit": "Against measurements of liquid metals on crystals with a gap, this method's works of separation did worse than predicting no change. They are those of ideal, clean faces, and can be many times the measured ones, above all on diamond, SiC and nitrides. Our DFT code often warns that a k-mesh, which is shifted off Γ, lacks the crystal's symmetry. For 107 bulk crystals with that warning, the HSE06 gaps were within 0.1 eV of VASP's. Its effect on the slabs is untested.", "warnings": ["Nothing tests whether the two crystals would react, or whether this interface could be grown. Other faces, endings or oxygen contents can give very different values."], "substrate": {"formula": "ZnSnP2", "space_group": "I-42d", "lattice_lengths_A": [5.631, 5.631, 11.285], "face": "(110)", "cells_in_the_ending": 1, "outer_planes_before_relaxing": "ZnSnP₂, ZnSnP₂ at 2.1 Å", "hse06_gap_eV": 1.72, "spin_orbit_coupling_included": true, "bare_ionisation_energy_eV": 5.61, "bare_electron_affinity_eV": 3.9}, "film": {"formula": "TaSe3", "space_group": "P2_1/m", "lattice_lengths_A": [9.876, 3.516, 10.539], "face": "(10-2)", "cells_in_the_ending": 1, "outer_planes_before_relaxing": "Se, Se₂ at 1.3 Å, Ta at 1.9 Å, TaSe at 2.6 Å", "bare_work_function_eV": 5.38}, "fit": "2 cells of TaSe₃(10-2) on 3 of ZnSnP₂(110), with [010] along [1-11], in 134.8 Å² and 240 atoms; the film is strained by −0.1% and −1.8% in the plane and +1.9% along its normal", "values": {"electron_barrier_eV": 1.36, "hole_barrier_eV": 0.36, "work_of_separation_J_per_m2": 0.2, "shortest_distance_across_A": 2.31, "interface_dipole_eV": 0.13}, "standard_errors": {}, "definitions": {"electron_barrier_eV": "The substrate's conduction edge less the Fermi level.", "hole_barrier_eV": "The Fermi level less the substrate's valence edge.", "work_of_separation_J_per_m2": "The energy to part the interface into two relaxed slabs, with the film still strained.", "shortest_distance_across_A": "The shortest distance between an atom of the substrate and one of the film.", "interface_dipole_eV": "How far joining raises the film's levels against the substrate's, from where a common vacuum level puts them."}, "search": ["the learned potential PET-MAD, with D3's dispersion, relaxed 32 placings, and has a work of separation of 0.23 J/m² for this one", "ZnSnP₂ ends, before relaxing and in one cell of its face, in ZnSnP₂, ZnSnP₂ at 2.1 Å", "TaSe₃ ends, before relaxing and in one cell of its face, in Se, Se₂ at 1.3 Å, Ta at 1.9 Å, TaSe at 2.6 Å"], "other_endings": [], "bonding": "shortest distance across 2.31 Å (Se–P, the film's atom first); contacts within 1.17 times their covalent radii and 0.7 Å of both atoms' shortest: Se–P 0.7 per nm² at 2.31 Å, Se–Zn 0.7 per nm² at 2.57 Å", "structure": {"cell_A": [[6.906, 0.0, 0.0], [-0.039, 19.519, 0.0], [0.0, 0.0, 56.0]], "symbols": "P Zn Sn P P Zn Sn P P Zn Sn P P Zn Sn P P Zn Sn P P Zn Sn P P Zn Sn P P Zn Sn P P Zn Sn P P Zn Sn P P Zn Sn P P Zn Sn P P Zn Sn P P Zn Sn P P Zn Sn P P Zn Sn P P Zn Sn P P Zn Sn P P Zn Sn P P Zn Sn P P Zn Sn P P Zn Sn P P Zn Sn P P Zn Sn P P Zn Sn P P Zn Sn P P Zn Sn P P Zn Sn P P Zn Sn P P Zn Sn P P Zn Sn P P Zn Sn P P Zn Sn P P Zn Sn P P Zn Sn P P Zn Sn P Se Se Se Ta Se Ta Se Se Se Se Se Ta Se Ta Se Se Se Se Ta Se Ta Se Se Se Se Se Se Ta Se Ta Se Se Se Se Ta Se Ta Se Se Se Se Se Ta Se Ta Se Se Se Se Se Se Ta Se Ta Se Se Se Se Se Ta Se Ta Se Se Se Se Ta Se Ta Se Se Se Se Se Se Ta Se Ta Se Se Se Se Ta Se Ta Se Se Se Se Se Ta Se Ta Se Se Se", "substrate_atoms": 144, "positions_from_the_learned_potential_A": [[5.89, 0.79, 7.0], [6.08, 3.08, 7.59], [3.68, 19.23, 7.56], [1.23, 3.89, 6.93], [4.52, 3.98, 9.08], [2.24, 3.29, 9.03], [-0.01, 19.51, 9.14], [2.36, 0.92, 9.25], [1.2, 4.12, 11.04], [3.43, 19.51, 11.17], [5.74, 3.24, 11.16], [5.72, 0.73, 11.24], [2.25, 0.74, 13.06], [0.0, 0.0, 13.14], [2.3, 3.25, 13.14], [4.65, 4.14, 13.23], [5.8, 0.88, 15.05], [5.75, 3.25, 15.13], [3.45, 0.0, 15.13], [1.09, 4.0, 15.22], [4.55, 4.0, 17.04], [2.3, 3.25, 17.12], [0.0, 0.0, 17.12], [2.35, 0.88, 17.21], [1.19, 4.14, 19.03], [3.45, 0.0, 19.11], [5.75, 3.25, 19.11], [5.7, 0.74, 19.2], [2.25, 0.74, 21.02], [0.0, 0.0, 21.11], [2.3, 3.25, 21.11], [4.65, 4.14, 21.19], [5.8, 0.88, 23.01], [5.75, 3.25, 23.1], [3.45, 0.0, 23.1], [1.09, 4.0, 23.18], [4.55, 3.99, 24.99], [2.3, 3.27, 25.11], [6.87, 19.51, 25.05], [2.34, 0.88, 25.18], [1.2, 4.11, 27.02], [3.38, 19.5, 27.11], [5.73, 3.32, 27.14], [5.62, 0.79, 27.04], [2.2, 0.91, 28.9], [0.12, 19.37, 28.54], [2.23, 3.5, 29.33], [4.75, 4.06, 29.31], [3.57, 7.29, 7.0], [3.76, 9.59, 7.59], [1.4, 6.22, 7.56], [5.83, 10.4, 6.93], [2.21, 10.49, 9.08], [6.83, 9.8, 9.03], [4.62, 6.5, 9.14], [0.04, 7.43, 9.25], [5.79, 10.63, 11.04], [1.15, 6.5, 11.17], [3.43, 9.75, 11.16], [3.4, 7.24, 11.24], [6.84, 7.25, 13.06], [4.59, 6.51, 13.14], [6.89, 9.76, 13.14], [2.33, 10.64, 13.23], [3.49, 7.39, 15.05], [3.43, 9.76, 15.13], [1.14, 6.51, 15.13], [5.68, 10.5, 15.22], [2.23, 10.5, 17.04], [6.89, 9.76, 17.12], [4.59, 6.51, 17.12], [0.04, 7.39, 17.21], [5.78, 10.64, 19.03], [1.14, 6.51, 19.11], [3.43, 9.76, 19.11], [3.39, 7.25, 19.2], [6.84, 7.25, 21.02], [4.59, 6.51, 21.11], [6.89, 9.76, 21.11], [2.33, 10.64, 21.19], [3.49, 7.39, 23.01], [3.43, 9.76, 23.1], [1.14, 6.51, 23.1], [5.68, 10.5, 23.18], [2.25, 10.47, 25.0], [-0.01, 9.76, 25.08], [4.59, 6.5, 25.09], [0.05, 7.38, 25.19], [5.78, 10.69, 26.99], [1.09, 6.48, 27.19], [3.46, 9.73, 27.11], [3.39, 7.22, 27.18], [0.12, 7.16, 29.29], [4.96, 6.32, 28.69], [0.25, 9.47, 28.67], [2.41, 10.55, 29.25], [1.26, 13.8, 7.0], [1.45, 16.1, 7.59], [5.99, 12.72, 7.56], [3.51, 16.9, 6.93], [6.8, 17.0, 9.08], [4.52, 16.3, 9.03], [2.31, 13.0, 9.14], [4.63, 13.93, 9.25], [3.47, 17.13, 11.04], [5.74, 13.01, 11.17], [1.11, 16.26, 11.16], [1.09, 13.74, 11.24], [4.53, 13.75, 13.06], [2.28, 13.01, 13.14], [4.57, 16.27, 13.14], [0.02, 17.15, 13.23], [1.17, 13.9, 15.05], [1.12, 16.27, 15.13], [5.73, 13.01, 15.13], [3.37, 17.01, 15.22], [6.82, 17.01, 17.04], [4.57, 16.27, 17.12], [2.28, 13.01, 17.12], [4.63, 13.9, 17.21], [3.47, 17.15, 19.03], [5.73, 13.01, 19.11], [1.12, 16.27, 19.11], [1.07, 13.75, 19.2], [4.53, 13.75, 21.02], [2.28, 13.01, 21.11], [4.57, 16.27, 21.11], [0.02, 17.15, 21.19], [1.17, 13.9, 23.01], [1.12, 16.27, 23.1], [5.73, 13.01, 23.1], [3.37, 17.01, 23.18], [6.82, 17.0, 24.95], [4.57, 16.26, 25.11], [2.28, 12.98, 25.08], [4.63, 13.88, 25.2], [3.49, 17.14, 27.06], [5.66, 13.07, 27.24], [1.16, 16.21, 27.01], [1.06, 13.71, 27.15], [4.68, 13.63, 29.33], [2.6, 12.85, 28.71], [4.77, 16.03, 28.98], [0.14, 17.07, 29.09], [4.39, 2.99, 49.07], [6.12, 5.53, 47.86], [4.39, 0.91, 47.63], [6.12, 2.86, 47.11], [6.12, 8.59, 46.88], [4.39, 6.79, 46.29], [4.36, 18.35, 45.85], [4.39, 4.09, 45.55], [6.12, 1.52, 44.72], [6.12, 6.77, 44.34], [4.37, 11.26, 43.94], [6.09, 18.3, 43.89], [4.36, 16.31, 43.81], [4.39, 2.76, 43.16], [6.1, 13.8, 42.76], [6.12, 4.71, 42.66], [4.37, 9.25, 42.46], [4.4, 0.12, 42.4], [6.1, 11.18, 41.97], [6.09, 17.11, 41.33], [4.37, 15.12, 41.25], [6.12, 2.63, 41.2], [4.38, 7.2, 40.67], [4.37, 12.43, 40.41], [6.1, 9.87, 39.54], [6.1, 15.1, 39.28], [4.39, 0.15, 38.74], [6.11, 7.17, 38.7], [4.39, 5.19, 38.61], [4.37, 11.11, 37.99], [6.12, 2.68, 37.58], [6.1, 13.05, 37.49], [4.36, 17.61, 37.25], [4.37, 8.49, 37.18], [6.12, 0.06, 36.79], [6.11, 5.99, 36.14], [4.4, 3.99, 36.07], [6.1, 11.03, 36.02], [4.36, 15.56, 35.53], [4.4, 1.32, 35.24], [6.07, 18.32, 34.36], [6.12, 4.02, 34.09], [6.09, 15.59, 33.58], [4.36, 13.84, 32.87], [4.38, 0.09, 32.81], [6.13, 2.06, 32.4], [4.36, 16.9, 32.01], [6.08, 19.51, 30.92], [0.94, 2.99, 49.07], [2.67, 5.53, 47.86], [0.94, 0.91, 47.63], [2.67, 2.86, 47.11], [2.67, 8.59, 46.88], [0.94, 6.79, 46.29], [0.91, 18.35, 45.85], [0.94, 4.09, 45.55], [2.67, 1.52, 44.72], [2.67, 6.77, 44.34], [0.92, 11.26, 43.94], [2.63, 18.3, 43.89], [0.91, 16.31, 43.81], [0.94, 2.76, 43.16], [2.64, 13.8, 42.76], [2.66, 4.71, 42.66], [0.92, 9.25, 42.46], [0.94, 0.12, 42.4], [2.65, 11.18, 41.97], [2.64, 17.11, 41.33], [0.92, 15.12, 41.25], [2.67, 2.63, 41.2], [0.93, 7.2, 40.67], [0.92, 12.43, 40.41], [2.65, 9.87, 39.54], [2.65, 15.1, 39.28], [0.94, 0.15, 38.74], [2.66, 7.17, 38.7], [0.93, 5.19, 38.61], [0.92, 11.11, 37.99], [2.67, 2.68, 37.56], [2.65, 13.05, 37.49], [0.9, 17.63, 37.27], [0.94, 8.49, 37.18], [2.67, 0.05, 36.78], [2.66, 5.97, 35.98], [0.93, 3.99, 36.07], [2.65, 11.03, 36.02], [0.9, 15.56, 35.54], [0.94, 1.32, 35.25], [2.64, 18.3, 34.36], [2.67, 4.05, 34.05], [2.62, 15.59, 33.58], [0.9, 13.84, 32.83], [0.96, 0.07, 32.83], [2.67, 2.04, 32.47], [0.9, 16.91, 32.13], [2.63, 19.14, 30.76]], "relaxed_positions_A": [[5.89, 0.79, 7.0], [6.08, 3.08, 7.59], [3.68, 19.23, 7.56], [1.23, 3.89, 6.93], [4.52, 3.98, 9.08], [2.24, 3.29, 9.03], [-0.01, 19.51, 9.14], [2.36, 0.92, 9.25], [1.2, 4.12, 11.04], [3.43, 19.51, 11.17], [5.74, 3.24, 11.16], [5.72, 0.73, 11.24], [2.25, 0.74, 13.06], [0.0, 0.0, 13.14], [2.3, 3.25, 13.14], [4.65, 4.14, 13.23], [5.8, 0.88, 15.05], [5.75, 3.25, 15.13], [3.45, 0.0, 15.13], [1.09, 4.0, 15.22], [4.55, 4.0, 17.04], [2.3, 3.25, 17.12], [0.0, 0.0, 17.12], [2.35, 0.88, 17.21], [1.19, 4.14, 19.03], [3.45, 0.0, 19.11], [5.75, 3.25, 19.11], [5.7, 0.74, 19.2], [2.25, 0.74, 21.02], [0.0, 0.0, 21.11], [2.3, 3.25, 21.11], [4.65, 4.14, 21.19], [5.8, 0.88, 23.01], [5.75, 3.25, 23.1], [3.45, 0.0, 23.1], [1.09, 4.0, 23.18], [4.56, 3.99, 25.02], [2.3, 3.27, 25.12], [6.86, 19.5, 25.05], [2.33, 0.89, 25.18], [1.21, 4.14, 27.08], [3.41, 19.47, 27.05], [5.73, 3.3, 27.16], [5.63, 0.78, 27.05], [2.19, 0.83, 28.86], [0.08, 19.28, 28.53], [2.37, 3.34, 29.25], [4.8, 4.06, 29.36], [3.57, 7.29, 7.0], [3.76, 9.59, 7.59], [1.4, 6.22, 7.56], [5.83, 10.4, 6.93], [2.21, 10.49, 9.08], [6.83, 9.8, 9.03], [4.62, 6.5, 9.14], [0.04, 7.43, 9.25], [5.79, 10.63, 11.04], [1.15, 6.5, 11.17], [3.43, 9.75, 11.16], [3.4, 7.24, 11.24], [6.84, 7.25, 13.06], [4.59, 6.51, 13.14], [6.89, 9.76, 13.14], [2.33, 10.64, 13.23], [3.49, 7.39, 15.05], [3.43, 9.76, 15.13], [1.14, 6.51, 15.13], [5.68, 10.5, 15.22], [2.23, 10.5, 17.04], [6.89, 9.76, 17.12], [4.59, 6.51, 17.12], [0.04, 7.39, 17.21], [5.78, 10.64, 19.03], [1.14, 6.51, 19.11], [3.43, 9.76, 19.11], [3.39, 7.25, 19.2], [6.84, 7.25, 21.02], [4.59, 6.51, 21.11], [6.89, 9.76, 21.11], [2.33, 10.64, 21.19], [3.49, 7.39, 23.01], [3.43, 9.76, 23.1], [1.14, 6.51, 23.1], [5.68, 10.5, 23.18], [2.26, 10.45, 25.02], [-0.0, 9.75, 25.07], [4.59, 6.5, 25.09], [0.05, 7.37, 25.2], [5.8, 10.67, 27.0], [1.09, 6.51, 27.19], [3.47, 9.71, 27.13], [3.4, 7.2, 27.19], [0.13, 7.12, 29.32], [4.97, 6.32, 28.69], [0.27, 9.45, 28.68], [2.43, 10.54, 29.27], [1.26, 13.8, 7.0], [1.45, 16.1, 7.59], [5.99, 12.72, 7.56], [3.51, 16.9, 6.93], [6.8, 17.0, 9.08], [4.52, 16.3, 9.03], [2.31, 13.0, 9.14], [4.63, 13.93, 9.25], [3.47, 17.13, 11.04], [5.74, 13.01, 11.17], [1.11, 16.26, 11.16], [1.09, 13.74, 11.24], [4.53, 13.75, 13.06], [2.28, 13.01, 13.14], [4.57, 16.27, 13.14], [0.02, 17.15, 13.23], [1.17, 13.9, 15.05], [1.12, 16.27, 15.13], [5.73, 13.01, 15.13], [3.37, 17.01, 15.22], [6.82, 17.01, 17.04], [4.57, 16.27, 17.12], [2.28, 13.01, 17.12], [4.63, 13.9, 17.21], [3.47, 17.15, 19.03], [5.73, 13.01, 19.11], [1.12, 16.27, 19.11], [1.07, 13.75, 19.2], [4.53, 13.75, 21.02], [2.28, 13.01, 21.11], [4.57, 16.27, 21.11], [0.02, 17.15, 21.19], [1.17, 13.9, 23.01], [1.12, 16.27, 23.1], [5.73, 13.01, 23.1], [3.37, 17.01, 23.18], [6.82, 16.99, 24.96], [4.58, 16.23, 25.08], [2.28, 12.96, 25.06], [4.63, 13.86, 25.2], [3.48, 17.12, 27.02], [5.67, 13.05, 27.21], [1.16, 16.17, 26.99], [1.07, 13.67, 27.15], [4.7, 13.58, 29.33], [2.63, 12.81, 28.66], [4.78, 15.95, 28.83], [0.12, 17.0, 29.07], [4.39, 3.07, 49.06], [6.12, 5.6, 47.85], [4.38, 0.99, 47.62], [6.11, 2.93, 47.1], [6.12, 8.66, 46.87], [4.39, 6.87, 46.28], [4.35, 18.42, 45.84], [4.39, 4.17, 45.54], [6.12, 1.59, 44.71], [6.11, 6.84, 44.33], [4.37, 11.34, 43.93], [6.08, 18.37, 43.88], [4.36, 16.38, 43.8], [4.39, 2.84, 43.15], [6.09, 13.87, 42.75], [6.11, 4.78, 42.65], [4.37, 9.33, 42.45], [4.39, 0.19, 42.39], [6.1, 11.26, 41.96], [6.09, 17.18, 41.32], [4.36, 15.2, 41.24], [6.11, 2.71, 41.19], [4.38, 7.27, 40.66], [4.37, 12.5, 40.4], [6.1, 9.94, 39.53], [6.09, 15.17, 39.27], [4.39, 0.22, 38.73], [6.11, 7.25, 38.69], [4.38, 5.26, 38.6], [4.37, 11.19, 37.96], [6.11, 2.72, 37.59], [6.1, 13.13, 37.52], [4.35, 17.66, 37.24], [4.37, 8.56, 37.17], [6.11, 0.1, 36.79], [6.11, 6.06, 36.16], [4.41, 4.05, 36.07], [6.1, 11.04, 36.02], [4.36, 15.6, 35.57], [4.38, 1.37, 35.23], [6.07, 18.37, 34.34], [6.11, 4.06, 34.09], [6.1, 15.62, 33.62], [4.36, 13.84, 32.96], [4.31, 0.1, 32.79], [6.12, 2.02, 32.36], [4.35, 16.9, 32.06], [6.07, 19.5, 30.92], [0.93, 3.07, 49.06], [2.66, 5.6, 47.85], [0.93, 0.99, 47.62], [2.66, 2.93, 47.1], [2.67, 8.66, 46.87], [0.93, 6.87, 46.28], [0.9, 18.42, 45.84], [0.93, 4.17, 45.54], [2.66, 1.59, 44.71], [2.66, 6.84, 44.33], [0.91, 11.34, 43.93], [2.63, 18.37, 43.88], [0.91, 16.38, 43.8], [0.93, 2.84, 43.15], [2.64, 13.87, 42.75], [2.66, 4.78, 42.65], [0.92, 9.33, 42.45], [0.94, 0.19, 42.39], [2.64, 11.26, 41.96], [2.63, 17.18, 41.32], [0.91, 15.2, 41.24], [2.66, 2.71, 41.19], [0.92, 7.27, 40.66], [0.91, 12.5, 40.4], [2.64, 9.94, 39.53], [2.64, 15.17, 39.27], [0.94, 0.22, 38.73], [2.65, 7.25, 38.69], [0.93, 5.26, 38.6], [0.92, 11.19, 37.96], [2.66, 2.75, 37.56], [2.64, 13.13, 37.52], [0.89, 17.67, 37.25], [0.93, 8.56, 37.17], [2.67, 0.09, 36.81], [2.66, 6.0, 35.94], [0.9, 4.05, 36.07], [2.65, 11.05, 36.01], [0.9, 15.6, 35.59], [0.94, 1.37, 35.24], [2.63, 18.31, 34.39], [2.65, 4.12, 34.05], [2.63, 15.61, 33.62], [0.9, 13.83, 32.95], [1.01, 0.07, 32.81], [2.63, 2.09, 32.39], [0.91, 16.9, 32.14], [2.63, 19.12, 30.75]], "largest_force_eV_per_A": 0.044}, "run_times": ["structure search with the learned potential PET-MAD and D3 (240 atoms): 492 s on 16 vCPUs (Intel Xeon).", "r²SCAN+rVV10 potentials and edges of a bulk crystal in our DFT code (8 atoms): 7 s on 16 vCPUs (AMD EPYC).", "HSE06 band edges of a bulk crystal in our DFT code (8 atoms): 9 s on 16 vCPUs (AMD EPYC).", "r²SCAN+rVV10 relaxation of a slab in our DFT code, 3 runs (96 to 240 atoms): 341 to 1,396 s each on 16 vCPUs (AMD EPYC, Intel Xeon).", "r²SCAN+rVV10 single point of a slab in our DFT code (240 atoms): 413 s on 60 vCPUs (AMD EPYC).", "r²SCAN+rVV10 single point of a slab in our DFT code, 2 runs (96 to 144 atoms): 196 to 274 s each on 16 vCPUs (AMD EPYC, Intel Xeon)."]}